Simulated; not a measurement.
{"formula": "Hf5Rh6Au", "space_group": "Immm", "property": "Bader charges", "method": {"name": "r²SCAN, with Bader's analysis of the density", "program": "our DFT code", "known_error": "In our tests on over 100 crystals, our DFT code's and VASP's mean charges of an element differed by 0.01 e in the median, and by about 0.3 e at most, in perchlorates, where our DFT code's match a calculation with all the electrons."}, "notes": ["Sites are numbered by element in the order of the structure's list, and are given only where an element's atoms differ by 0.05 e or more.", "A Bader charge is not an oxidation state: in a salt it's usually smaller, and in an alloy it also counts how the atoms share the space.", "Our own script averages the atoms' charges, and gives any maximum of the density on a bond between two like atoms of a non-metal or metalloid to those atoms.", "Electrons between the atoms, as in an electride, count as an atom's unless the density has a maximum there.", "The values leave out spin–orbit coupling."], "values": {"mean_charges_e": {"Hf": 1.71, "Rh": -1.29, "Au": -0.8}, "charges_of_unlike_sites_e": {"Hf1": 1.67, "Hf2": 1.76, "Hf3": 1.68, "Rh1": -1.21, "Rh2": -1.33}, "mean_basin_volumes_Å3": {"Hf": 12.7, "Rh": 19.7, "Au": 20.2}}, "structure": {"cell": {"a": 4.452, "b": 6.922, "c": 13.114}, "sites": [["Hf", "2a", 0, 0, 0], ["Hf", "4i", 0, 0, 0.3543], ["Hf", "4j", 0.5, 0, 0.1765], ["Rh", "4h", 0, 0.2807, 0.5], ["Rh", "8l", 0, 0.2303, 0.1717], ["Au", "2d", 0.5, 0, 0.5]], "relaxed_in": "r²SCAN", "starting_structure": "a guess, made by putting other elements into another crystal's structure, and relaxing or resizing it with learned potentials"}, "ground_state": {"method": "r²SCAN", "program": "our DFT code", "energy_above_hull_meV_per_atom": 17, "magnetic_order": "none"}, "run_times": {"this_property": ["Our DFT code, r²SCAN single point with Bader charges (12 atoms, 480 k-points): 12 s on 16 vCPUs (AMD EPYC)."]}}